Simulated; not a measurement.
{"property": "nucleation of a metal on a surface: a small cluster, flat against heaped", "metal": "Re", "atoms": 6, "substrate": "α-cristobalite SiO₂(101) with 2.4 OSiMe₃ and 2.4 OH per nm²", "series": ["Re clusters on α-cristobalite SiO₂(101) with 2.4 OSiMe₃ and 2.4 OH per nm², by the number of atoms", "Clusters of 6 atoms on α-cristobalite SiO₂(101) with 2.4 OSiMe₃ and 2.4 OH per nm², by the metal", "Clusters of 6 Re atoms, by the substrate"], "slab": "The slab was cut from the bulk crystal, with two sheets of tetrahedra. Its lowest layers are held at the bulk's places, and their cut bonds are capped with H. Its top was annealed with the learned potential PET-MAD-S 1.6, and r²SCAN+rVV10 then chose among several forms. SiMe₃ took the place of H in half of the silanols. Its cell has 160 atoms. The groups are crowded, and this is one of several ways to place them.", "method": "Plane-wave PAW DFT, with a dipole correction, a 2×2 k-mesh and 0.03 eV of Gaussian smearing, from which the energies are extrapolated to none. r²SCAN+rVV10 (cutoff 570 eV) chose the structures. PBEsol (510 eV) and rev-vdW-DF2 (510 eV) relaxed those again wherever they give a value, with no wider search. All are on r²SCAN+rVV10's lattice. HSE06+D3(BJ) (510 eV) gives single points on r²SCAN+rVV10's structures. In the DFT code each final energy had a search for lower electronic states with collinear spins, which doesn't try every magnetic order. There is no spin–orbit, zero-point or thermal term, and no vibrations were calculated. The free atom is in each method's lowest state, which needn't be the real atom's.", "search": "The learned potentials PET-MAD-S v1.6.0 and PET-OMat-S v1.0.0 (with D3) and a third one relaxed 690 random, grown and altered starts, some of them as deep as the lone adatom, and any that split or came within 4.3 Å of its periodic image was dropped. r²SCAN+rVV10 at 450 eV on a 1×1 k-mesh shifted off Γ began to relax 34 of their low structures, and went on with 10, of which 4 had the full settings. A potential also chose some of the relaxations' steps, but every structure here ends on DFT's own forces (at most 0.06 eV/Å, or 0.08 in the other relaxed methods).", "definitions": "A cluster is heaped if an atom sits on top of others, or stands over 1.2 Å above one and clearly further from the slab, so an upright one counts. Any other is called flat, and can be tilted, puckered or even three-dimensional. Either may be a saddle. One under which a bond of the slab has parted counts apart, as reacted. Reactions, alloying and defects weren't searched for. But for their difference, the energies are of the lower of flat and heaped, and a positive binding is a gain.", "known_errors": "This method missed our own marks against measurements. In r²SCAN+rVV10, dimers' binding on metals had a median error of 47% (0.09 eV; always guessing the measured median gives 34%), too strong in 6 of 14, with the right sign in 10 of 11 changes over 0.1 eV. Lone atoms' binding, nearly all on metals, had a median error of 26% (0.53 eV; always guessing the measured median gives 15%), too strong in 21 of 26, with the right sign in 48 of 62 changes over 0.1 eV. Whether the flat cluster of six is the lower gave the observed wetting in 50 of 59 pairs, and wrongly said 'wets' in 9 and 'does not wet' in 0, while guessing that metals alone are wetted gets 50. No nitride, silica or passivated face was among these. A search of twice the effort from another seed, on 25 random pairs of this sort, ended over 0.1 eV lower for 8 of 129 structures and as much higher for 1 (by at most 1.2 eV, or 11% of that one's binding against free atoms). It found 6 forms that the first hadn't, and missed 3. With a denser mesh (and a metal one layer thicker) or a wider sheet, the binding per atom of 12 clusters of four against free atoms moved by at most 0.09 eV (2%). Heaped less flat moved by at most 0.11 eV (10% of its mean size), but for one case whose new search missed the lowest heap, by 2.0 eV.", "doubts": ["Some of these results are doubtful; see the notes after them."], "energies_eV": {"binding per atom, against lone adatoms": {"r²SCAN+rVV10": 4.0, "PBEsol": 5.03, "rev-vdW-DF2": 4.43, "HSE06+D3(BJ)": 3.33}, "binding of the last atom, against a lone adatom": {"r²SCAN+rVV10": 6.74, "rev-vdW-DF2": 7.06}, "energy per atom over the bulk metal": {"r²SCAN+rVV10": 3.51, "PBEsol": 3.51, "rev-vdW-DF2": 3.38}, "binding per atom, against free atoms": {"r²SCAN+rVV10": 4.45, "PBEsol": 5.28, "rev-vdW-DF2": 4.71, "HSE06+D3(BJ)": 3.9}, "binding against two clusters, of 4 and 2 atoms": {"r²SCAN+rVV10": 7.7, "PBEsol": 8.04, "rev-vdW-DF2": 7.55, "HSE06+D3(BJ)": 7.14}, "binding against two clusters, of 3 and 3 atoms": {"r²SCAN+rVV10": 9.02}}, "agreement_on_the_sign": {"binding per atom, against lone adatoms": "all 4 methods agree"}, "forms_not_found": {"flat": "Of the flat structures that r²SCAN+rVV10 followed, 8 became heaped and 1 reacted with the surface."}, "reacted_over_the_lowest_intact_in_r²SCAN+rVV10_eV": -2.66, "structures_in_r²SCAN+rVV10": {"surface_cell_ang": [[12.86, 0.0], [-2.05, 12.69]], "heaped": {"shape": "three-dimensional", "raised_atoms": 3, "distances_between_neighbours_ang": [2.4, 2.41, 2.41, 2.41, 2.41, 2.42, 2.43, 2.43, 2.43, 2.43, 2.45, 2.46], "each_atom's_nearest_in_the_slab_ang": ["H 3.55", "H 2.14, H 2.18, C 2.55", "H 2.42", "H 2.60", "O 2.17", "H 2.16, H 2.31, C 2.51"], "heights_over_the_clean_slab's_highest_atom_but_H_ang": [1.94, -0.09, 0.48, 0.68, -1.36, 0.07], "largest_move_of_a_slab_atom_but_H_ang": 1.89, "bader_charge_e": 0.1, "atoms'_Hirshfeld_moments_muB": [0.9, -0.1, 0.6, 0.7, -0.2, -0.1], "moment_of_the_cell_muB": 2.0, "highest_filled_and_lowest_empty_level_on_the_mesh_from_the_vacuum_eV": [-3.64, -2.88], "binding_within_the_cluster_lifted_off_and_frozen_eV": 23.75, "binding_of_that_frozen_cluster_to_the_slab_eV": 2.92, "distance_to_its_periodic_image_ang": 9.5, "atoms_from_its_middle_ang": ["Re -0.17 -0.42 1.65", "Re 0.17 -1.66 -0.38", "Re 1.70 0.10 0.20", "Re -0.20 1.66 0.39", "Re 0.19 0.44 -1.65", "Re -1.70 -0.12 -0.21"], "nearest_slab_atoms_ang": ["H -0.54 -3.61 0.15", "H -3.34 -0.53 -1.54", "O 0.43 1.16 -3.67", "H 0.43 -3.54 -1.46", "H -3.78 -1.03 0.19", "H 3.88 1.07 -0.22", "C -4.11 -0.52 -0.73", "C -0.18 -4.16 -0.76", "H 1.35 3.60 -0.37", "H 0.27 2.12 -3.65", "H -4.41 0.51 -0.52", "H 3.10 2.64 0.09", "C 4.05 2.16 -0.13", "H -3.06 -2.86 -0.98", "H -2.20 -2.42 -2.44", "H -1.71 4.11 -1.16", "H 0.49 -4.93 -0.39"]}, "reacted": {"shape": "three-dimensional", "distances_between_neighbours_ang": [2.38, 2.38, 2.41, 2.41, 2.42, 2.43, 2.43, 2.44, 2.44, 2.45, 2.45, 2.46], "each_atom's_nearest_in_the_slab_ang": ["H 2.04, O 2.32", "O 1.98", "O 2.18", "H 2.40", "H 2.31, H 2.38, C 2.63", "H 1.76"], "heights_over_the_clean_slab's_highest_atom_but_H_ang": [-1.59, -1.87, -2.38, -0.18, -0.42, 0.39], "slab_bonds_parted": {"H–O": 1}, "largest_move_of_a_slab_atom_but_H_ang": 1.42, "bader_charge_e": 1.26, "atoms'_Hirshfeld_moments_muB": [0.0, 0.0, 0.0, 0.0, 0.0, 0.0], "moment_of_the_cell_muB": 0.0, "highest_filled_and_lowest_empty_level_on_the_mesh_from_the_vacuum_eV": [-3.88, -2.67], "distance_to_its_periodic_image_ang": 9.8, "atoms_from_its_middle_ang": ["Re -0.11 1.60 -0.58", "Re 1.48 -0.23 -0.87", "Re -0.85 -0.58 -1.37", "Re -1.48 0.25 0.83", "Re 0.07 -1.58 0.59", "Re 0.88 0.55 1.40"], "nearest_slab_atoms_ang": ["H 1.94 1.18 2.65", "O 2.98 -0.53 -2.12", "H 1.11 2.98 0.30", "O -1.12 -1.47 -3.34", "H 0.10 -3.87 0.90", "O -0.55 2.88 -2.46", "H 1.06 -3.40 -0.58", "H -3.64 0.72 -0.10", "C 0.29 -4.08 -0.17", "H -2.04 -2.95 1.49", "H 0.30 4.36 -0.66", "C 1.01 4.09 0.12", "H -0.62 -3.98 -0.75", "H -0.88 3.79 -2.37", "C -4.42 1.04 0.62", "Si 0.01 -0.73 -4.34", "H -4.52 0.31 1.43", "O -2.54 -3.20 -1.83", "Si -2.37 -2.59 -3.30", "H -4.12 2.00 1.05", "Si 2.96 -1.02 -3.64", "O 0.17 0.86 -4.10", "H 4.43 0.91 0.21"]}}, "states_in_HSE06+D3(BJ)": {"heaped": {"moment_of_the_cell_muB": 2.0, "highest_filled_and_lowest_empty_level_on_the_mesh_from_the_vacuum_eV": [-3.8, -2.61]}, "clean slab": {"band_edges_from_the_vacuum_on_a_2x2_mesh_through_Gamma_eV": [-7.51, -0.78]}}, "lone_adatom": {"binding_against_the_free_atom_eV": {"r²SCAN+rVV10": 0.44, "PBEsol": 0.25, "rev-vdW-DF2": 0.27, "HSE06+D3(BJ)": 0.57}, "in_r²SCAN+rVV10": {"each_atom's_nearest_in_the_slab_ang": ["H 2.52, O 2.79, H 2.88, O 3.06"], "heights_over_the_clean_slab's_highest_atom_but_H_ang": [-1.72], "largest_move_of_a_slab_atom_but_H_ang": 0.15, "bader_charge_e": 0.16, "atoms'_Hirshfeld_moments_muB": [4.8], "moment_of_the_cell_muB": 5.0, "highest_filled_and_lowest_empty_level_on_the_mesh_from_the_vacuum_eV": [-4.05, -2.2]}}, "free_atom's_unpaired_electrons": {"r²SCAN+rVV10": 5.0, "PBEsol": 5.0, "rev-vdW-DF2": 5.0, "HSE06+D3(BJ)": 5.0}, "bulk_metal_cohesive_energy_eV": {"r²SCAN+rVV10": 7.96, "PBEsol": 8.79, "rev-vdW-DF2": 8.08}, "clean_slab_in_r²SCAN+rVV10": {"band_edges_from_the_vacuum_on_a_2x2_mesh_through_Gamma_eV": [-6.86, -0.93]}, "other_runs": "Those of the lone adatom, the clean slab and the other references are in this pair's record of two atoms, and each smaller cluster's in its own.", "notes_on_the_results": {"doubts": ["The lone adatom lies 1.7 Å below the slab's highest atom but H, and so in the surface or a hollow of it.", "Under the heaped cluster of 5, a slab atom over 4.5 Å away moved by 0.5 Å, so its energy may include a change of the surface itself.", "An atom of the heaped cluster of 5 lies 1.9 Å below the slab's highest atom but H, and so in the surface or a hollow of it.", "Under the heaped cluster, a slab atom over 4.5 Å away moved by 1.9 Å, so its energy may include a change of the surface itself.", "An atom of the heaped cluster lies 1.4 Å below the slab's highest atom but H, and so in the surface or a hollow of it.", "In r²SCAN+rVV10 the lone adatom has sunk into the surface, while 5 of the 6 atoms of the cluster that the energies use lie over 1.5 Å higher. So its bindings against lone adatoms include the cost of bringing those up, and don't say how atoms bind when they meet on top of the surface.", "With 1, 2, 3, 4, 5 and 6 Re a reacted structure lies lower in r²SCAN+rVV10, so the intact ones that the energies use are only metastable."]}, "run_times": ["relaxations with a learned potential, and not DFT, 4 runs (166 atoms): 2 to 68 s each on one shared H100.", "search for a cluster's structures on the learned potential PET-MAD-S v1.6.0 (166 atoms): 3,730 s on 8 vCPUs (AMD EPYC).", "search for a cluster's structures on the learned potential PET-OMat-S v1.0.0 (166 atoms): 3,247 s on 8 vCPUs (AMD EPYC).", "r²SCAN+rVV10 points of a first look at a cluster (first steps chosen on PET-MAD-S v1.6.0, corrected to them), in the DFT code, 15 runs (166 atoms): 31 to 64 s each on one H100.", "r²SCAN+rVV10 points of a first look at a cluster (first steps chosen on PET-OMat-S v1.0.0, corrected to them), in the DFT code, 13 runs (166 atoms): 30 to 57 s each on one H100.", "r²SCAN+rVV10 points of a first look at a cluster, in the DFT code, 6 runs (166 atoms): 20 to 25 s each on one H100.", "r²SCAN+rVV10 points that relax a cluster, in the DFT code, 3 runs (166 atoms): 17 to 26 s each on one H100.", "r²SCAN+rVV10 points that relax a cluster (first steps chosen on PET-MAD-S v1.6.0, corrected to them), in the DFT code, 6 runs (166 atoms): 37 to 136 s each on one H100.", "r²SCAN+rVV10 points that relax a cluster, with the search for lower states, in the DFT code, 2 runs (166 atoms): 50 to 121 s each on one H100.", "r²SCAN+rVV10 points that relax a cluster, with the search for lower states (first steps chosen on PET-MAD-S v1.6.0, corrected to them), in the DFT code, 2 runs (166 atoms): 59 to 85 s each on one H100.", "search for a cluster's structures at the lone adatom's depth, on the learned potential PET-MAD-S v1.6.0, 3 runs (166 atoms): 874 to 1,007 s each on 16 vCPUs (AMD EPYC).", "search for a cluster's structures at the lone adatom's depth, on the learned potential PET-OMat-S v1.0.0, 3 runs (166 atoms): 511 to 838 s each on 16 vCPUs (AMD EPYC, Intel Xeon).", "r²SCAN+rVV10 points that relax a cluster (first steps chosen on PET-OMat-S v1.0.0, corrected to them), in the DFT code (166 atoms): 36 s on one H100.", "PBEsol points that relax a cluster, with the search for lower states, in the DFT code (166 atoms): 51 s on one H100.", "rev-vdW-DF2 points that relax a cluster, with the search for lower states, in the DFT code (166 atoms): 54 s on one H100.", "HSE06+D3(BJ) single point of a cluster on its slab, with the search for lower states, in the DFT code (166 atoms): 109 s on one H100.", "r²SCAN+rVV10 single points of a cluster lifted off its slab, with the search for lower states, in the DFT code (6 atoms): 24 s on one H100."]}